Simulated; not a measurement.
{"property": "how strain changes a point defect's energies", "host": "wurtzite GaN", "formula": "GaN", "defect": "an interstitial Ta", "symbol": "Ta_i", "method": "Plane-wave PAW DFT, in a supercell of 300 sites with one k-point at Γ, Gaussian smearing of 0.01 eV and no symmetry, at 0 K and without vibrations, dispersion or spin–orbit coupling. Each charge starts from its own lowest site, structure and spin, which a search of many sites, rebonded shapes and random moves had found in r²SCAN and HSE06, without strain. HSE06 relaxed the atoms to 0.005 eV/Å without strain, and to 0.01 at each strain of the series. DD-r²SCAN and r²SCAN each moved the atoms again, without strain. Each method has its own lattice and elastic constants, and its cutoff's middle is 510 eV in HSE06, 570 eV in DD-r²SCAN and 570 eV in r²SCAN. DD-r²SCAN is a dielectric-dependent global hybrid on r²SCAN, whose 18.4% of exact exchange is the inverse of r²SCAN's optical permittivity. G₀W₀ gives only the slope of the host's gap, on r²SCAN's orbitals and lattice and among 6×6×2 k-points, and warned that its gap or screening isn't converged. Each relaxed cell was searched for lower electronic states, with an open shell's net spin held. A strained one starts from the unstrained structure and magnetic order, so another form may come lower under strain. Dipoles come from the stress less the perfect supercell's, averaged over the defect's own symmetry. Charged formation energies have Kumagai and Oba's correction, with r²SCAN's static permittivity and its slope in the strain. Their dipoles take the band edge's own slope, in place of the program's estimated offset.", "known_error": "Against measurements, and as a share of their mean size, HSE06 missed the volumes of 12 dopants in Si, Ge, GaAs and diamond by 20% on average, the pressure shifts of 16 levels in Si, Ge, GaAs and InP by 19%, and the traceless dipoles of 6 defects in Si and diamond by 26%, with every clear sign right. Most of those levels' shifts are largely the band's own. No other host was checked, and so no oxide or nitride.", "definitions": "Strain and stress are positive in tension. The conventional cell's a lies along x and its b in the plane of x and y, and tensors are listed as xx, yy, zz, yz, xz and xy. The elastic dipole is minus the formation energy's slope in the strain, with the atoms' chemical potentials fixed. The relaxation volume is that energy's slope in the pressure, where 1 Å³ is 6.24 meV/GPa. It's the crystal's change of volume at a fixed number of sites. An atom's listed neighbours are only its nearest, and may leave out bonds that are over about a tenth longer. A charged defect's values depend on where its electrons go, and have the Fermi level tied to the valence band's top unless they name the conduction band. Where a strain splits either edge, dipoles and slopes take its mean, while the series takes the highest valence state and the lowest conduction one. Under biaxial strain the crystal is a film on the named plane with a free face, and under uniaxial stress a bar along the named direction with free sides, both by linear elasticity. Slopes are for the printed orientation under each equivalent plane or direction. The series takes at each sign the one that lowers the energy most, as if the defect could turn. Each charge is oriented and turned by itself, so the difference of two charges' printed slopes needn't be a level's. The values hold only for the printed form and its copies under the host's symmetry. Any form on an unlike site or along an unlike bond (basal instead of along c, or the reverse) wasn't strained, though it can lie close in energy and have slopes of the other sign.", "notes": ["At the charges +3 and +2 the added Ta has taken a site of Ga, and the atom between the sites is the Ga that it ousted.", "At the charge +3: The search met a lower arrangement of the same atoms, as another defect or with the host rebuilt, so this one is only metastable.", "At the charge +2: The search met a lower arrangement of the same atoms, as another defect or with the host rebuilt, so this one is only metastable.", "By the search it can also take the charge +1, +4 and +5, at which it wasn't strained.", "At a biaxial strain of -2% in HSE06, the charge +2 may have changed its form, as an atom moved 0.31 Å."], "host_crystal": {"space_group": "P6_3mc", "a_b_c_Å": {"HSE06": [3.185, 3.185, 5.178], "DD-r²SCAN": [3.171, 3.171, 5.157], "r²SCAN": [3.184, 3.184, 5.184]}, "volume_per_atom_Å3": {"HSE06": 11.37, "DD-r²SCAN": 11.23, "r²SCAN": 11.38}, "bulk_modulus_GPa": {"HSE06": 199, "DD-r²SCAN": 209, "r²SCAN": 196}, "elastic_constants_in_HSE06_GPa": {"C11": 368, "C12": 134, "C13": 96, "C33": 402, "C44": 101, "C66": 117}, "band_gap_eV": {"HSE06": 3.22, "DD-r²SCAN": 3.81, "r²SCAN": 2.37}, "gap_under_pressure_meV_per_GPa": {"HSE06": 38.6, "DD-r²SCAN": 37.6, "r²SCAN": 35.7, "G₀W₀": 46.2}, "dipole_to_add_per_unit_charge_for_the_conduction_band_in_HSE06_eV": [5.9, 5.9, 11.2, 0.0, 0.0, 0.0]}, "states": [{"charge": 3, "net_spin_μB": 0, "structure_in_HSE06": {"point_group_within_0.1_Å": "m", "in_words": "One Ta has 3 N at 1.97 to 2.02 Å, 1 N at 2.37 Å, 1 Ga at 2.43 Å and 1 N at 2.61 Å, and lies 0.45 Å from a site of Ga, which in the perfect crystal has 4 neighbours at a mean 1.95 Å. One Ga lies between the sites, with 3 N at 1.93 to 1.99 Å, 1 Ta at 2.43 Å and 5 Ga at 2.47 to 2.51 Å.", "nearest_atoms_Å": ["Ta 0.74 0.42 -0.87", "Ga -0.74 -0.42 0.87", "N -0.74 -2.23 1.54", "N -2.31 0.47 1.54", "N 0.88 -1.51 -1.20", "N -0.86 1.52 -1.20", "N 0.90 0.52 1.50", "N 2.48 1.43 -1.03", "Ga -0.79 -2.40 -0.60", "Ga -2.48 0.52 -0.60", "Ga -0.72 1.61 2.31", "Ga 1.03 -1.43 2.31", "Ga -2.51 -1.45 2.31", "N 0.83 0.48 -3.48"]}, "Bader_charges_and_volumes_in_HSE06": "Ta +2.31 e and 11.6 Å³; Ga +0.94 e and 9.5 Å³; the perfect host's Ga +1.69 e and 9.1 Å³; the perfect host's N -1.69 e and 13.7 Å³", "elastic_dipole_eV": {"HSE06": [31.7, 32.2, 20.6, 1.5, 2.7, -0.4], "DD-r²SCAN": [32.8, 33.3, 21.4, 1.6, 2.7, -0.5], "r²SCAN": [32.9, 32.9, 22.3, 1.3, 2.3, 0.0]}, "relaxation_volume_Å3": {"HSE06": 22.6, "DD-r²SCAN": 22.3, "r²SCAN": 24.0}, "relaxation_volume_with_the_Fermi_level_at_the_conduction_band_Å3": {"HSE06": 41.2, "DD-r²SCAN": 40.4, "r²SCAN": 41.1}, "slopes_of_the_formation_energy": {"meV_per_%_of_biaxial_strain": {"(0 0 1)": {"HSE06": -540, "DD-r²SCAN": -557, "r²SCAN": -554}}, "meV_per_%_of_strain_under_uniaxial_stress": {"[1 0 0], [1 1 0]": {"HSE06": -180, "DD-r²SCAN": -184, "r²SCAN": -187}, "[0 1 0]": {"HSE06": -189, "DD-r²SCAN": -195, "r²SCAN": -187}}}}, {"charge": 2, "net_spin_μB": 1, "structure_in_HSE06": {"point_group_within_0.04_Å": "m", "in_words": "One Ta has 3 N at 1.98 to 2.06 Å, 1 N at 2.40 Å, 1 Ga at 2.44 Å and 1 Ga at 2.83 Å, and lies 0.62 Å from a site of Ga, which in the perfect crystal has 4 neighbours at a mean 1.95 Å. One Ga lies between the sites, with 3 N at 1.93 to 2.02 Å, 1 Ta at 2.44 Å and 5 Ga at 2.48 to 2.61 Å. The host's other largest moves are N by 0.30 Å and N by 0.30 Å. The largest moments, in μB, are 0.73 on Ta.", "nearest_atoms_Å": ["Ta 0.69 0.40 -0.92", "Ga -0.69 -0.40 0.93", "N 0.74 0.43 1.92", "N 2.40 1.39 -0.93", "N -0.84 -2.27 1.66", "N -2.38 0.41 1.66", "N 0.76 -1.65 -1.13", "N -1.05 1.48 -1.13", "N 0.70 0.40 -3.33", "Ga -0.89 -2.45 -0.46", "Ga -2.56 0.46 -0.46", "Ga -0.83 1.53 2.49", "Ga 0.91 -1.49 2.49", "Ga -2.56 -1.48 2.39", "Ga 2.40 1.39 -2.95"]}, "Bader_charges_and_volumes_in_HSE06": "Ta +1.98 e and 13.2 Å³; Ga +0.85 e and 10.0 Å³", "elastic_dipole_eV": {"HSE06": [28.2, 29.2, 27.4, 2.2, 3.8, -0.8], "DD-r²SCAN": [29.6, 30.2, 27.6, 2.2, 3.8, -0.6], "r²SCAN": [29.2, 29.7, 27.2, 2.1, 3.6, -0.4]}, "relaxation_volume_Å3": {"HSE06": 22.8, "DD-r²SCAN": 22.3, "r²SCAN": 23.5}, "relaxation_volume_with_the_Fermi_level_at_the_conduction_band_Å3": {"HSE06": 35.1, "DD-r²SCAN": 34.4, "r²SCAN": 34.9}, "slopes_of_the_formation_energy": {"meV_per_%_of_biaxial_strain": {"(0 0 1)": {"HSE06": -443, "DD-r²SCAN": -464, "r²SCAN": -462}}, "meV_per_%_of_strain_under_uniaxial_stress": {"[1 0 0], [1 1 0]": {"HSE06": -144, "DD-r²SCAN": -152, "r²SCAN": -152}, "[0 1 0]": {"HSE06": -163, "DD-r²SCAN": -165, "r²SCAN": -163}}}}], "levels": [{"transition": "(+3/+2)", "above_the_valence_band_eV": {"HSE06": 2.2, "DD-r²SCAN": 2.39, "r²SCAN": 1.7}, "growth_of_its_distance_from_the_valence_band_meV_per_GPa": {"HSE06": 1, "DD-r²SCAN": 0, "r²SCAN": -3}, "growth_of_its_distance_from_the_conduction_band_meV_per_GPa": {"HSE06": 38, "DD-r²SCAN": 38, "r²SCAN": 39}}], "agreement_of_the_methods": "Each of the defect's volumes and slopes has 3 methods. Of the 11 that aren't close to zero, they agree on every sign, and their range is a median 4% of the largest size.", "series_in_HSE06": {"hydrostatic_pressure": {"volume_change_%": [-1.5, 0.0, 1.5], "pressure_GPa": [3.09, 0.0, -2.88], "band_gap_eV": [3.341, 3.225, 3.11], "charge_+3": {"change_in_formation_energy_meV": [421, 0, -410], "the_same_at_the_conduction_band_meV": [769, 0, -754], "mean_distance_from_Ta_to_its_3_nearest_N_Å": [1.979, 1.982, 1.985]}, "charge_+2": {"change_in_formation_energy_meV": [426, 0, -419], "the_same_at_the_conduction_band_meV": [658, 0, -649], "mean_distance_from_Ta_to_its_3_nearest_N_Å": [2.031, 2.035, 2.037]}, "(+3/+2)_above_the_valence_band_eV": [2.203, 2.198, 2.188]}, "biaxial_strain_on_(0 0 1)": {"strain_%": [-2.0, -1.0, 0.0, 1.0, 2.0], "stress_GPa": [-9.77, -4.71, 0.0, 4.37, 8.4], "volume_change_per_unit_strain": 1.52, "band_gap_eV": [3.321, 3.282, 3.225, 3.094, 2.944], "rise_of_the_valence_top_beyond_its_mean_slope_meV": [15, 4, 0, 62, 137], "charge_+3": {"change_in_formation_energy_meV": [1119, 553, 0, -357, -671], "the_same_at_the_conduction_band_meV": [1407, 724, 0, -750, -1514], "mean_distance_from_Ta_to_its_3_nearest_N_Å": [1.956, 1.969, 1.982, 1.995, 2.007]}, "charge_+2": {"change_in_formation_energy_meV": [844, 429, 0, -326, -632], "the_same_at_the_conduction_band_meV": [1036, 543, 0, -588, -1194], "mean_distance_from_Ta_to_its_3_nearest_N_Å": [1.999, 2.015, 2.035, 2.049, 2.062]}, "(+3/+2)_above_the_valence_band_eV": [1.923, 2.074, 2.198, 2.229, 2.237]}, "uniaxial_stress_along_[1 0 0]_unless_another_is_named": {"strain_%": [-1.0, 0.0, 1.0], "stress_GPa": [-3.15, 0.0, 3.02], "volume_change_per_unit_strain": 0.52, "band_gap_eV": [3.206, 3.225, 3.166], "rise_of_the_valence_top_beyond_its_mean_slope_meV": [39, 0, 36], "charge_+3": {"direction": ["[1 0 0]", null, "[0 1 0]"], "change_in_formation_energy_meV": [294, 0, -98], "the_same_at_the_conduction_band_meV": [237, 0, -275], "mean_distance_from_Ta_to_its_3_nearest_N_Å": [1.979, 1.982, 1.99]}, "charge_+2": {"direction": ["[1 0 0]", null, "[0 1 0]"], "change_in_formation_energy_meV": [212, 0, -94], "the_same_at_the_conduction_band_meV": [174, 0, -212], "mean_distance_from_Ta_to_its_3_nearest_N_Å": [2.026, 2.035, 2.038]}, "(+3/+2)_above_the_valence_band_eV": [2.116, 2.198, 2.202]}}, "run_times": ["HSE06 relaxation and search for lower states of the perfect supercell, in the DFT code (300 atoms): 44 s on one H100.", "HSE06 relaxation and search for lower states, in the DFT code, 2 runs (301 atoms): 66 to 82 s each on one H100.", "HSE06 relaxations and searches for lower states under strain of the perfect supercell, in the DFT code, 4 runs (300 atoms): 83 to 145 s each on one H200.", "HSE06 relaxations and searches for lower states under strain, in the DFT code, 2 runs (301 atoms): 529 to 585 s each on one H100.", "DD-r²SCAN relaxation and search for lower states of the perfect supercell, in the DFT code (300 atoms): 58 s on one H200.", "DD-r²SCAN relaxation and search for lower states, in the DFT code, 2 runs (301 atoms): 94 to 122 s each on one H100.", "r²SCAN relaxation and search for lower states of the perfect supercell, in the DFT code (300 atoms): 103 s on 32 vCPUs (AMD EPYC).", "r²SCAN relaxation and search for lower states, in the DFT code, 2 runs (301 atoms): 231 to 301 s each on 32 vCPUs (Intel Xeon)."]}